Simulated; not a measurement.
{"film": "amorphous In–Hf–Zn oxide (In:Hf:Zn = 3:1:2)", "defect": "an oxygen vacancy", "series": "Oxygen vacancies in amorphous In–Hf–Zn oxide (In:Hf:Zn = 3:1:2), from site to site", "method": "Plane-wave PAW DFT in our DFT code, at the one k-point (¼, ¼, ¼) and at the film's own fixed lattice. r²SCAN found the structures, with the middle of a smooth cutoff at 330 eV in the searches and then at 540 eV. HSE06, DD-PBE0 and HISS are single points at those structures, at 510 eV. DD-PBE0 has 1/ε∞ = 0.251 of exact exchange, by the film's calculated ε∞, and HISS is a double range-separated hybrid. An even number of electrons was relaxed without spin, and then tested for a lower magnetic state in r²SCAN, but in the hybrids only at saddles with a narrow gap. \"HSE06, relaxed\" is no single point, but has each structure converged again in HSE06. At each charge DFT relaxed starting structures about the site, and for a full shell that stayed there a learned potential proposed more. The lowest form at the site was taken, which needn't be the lowest in the cell. Where hops were searched, it then settled, step by step, into any lower minimum that it reaches with its electrons kept, either over less than 0.2 eV or, if that minimum is no hop away, by a way no higher than its lowest hop. Values are for the settled form unless they say otherwise. A vacancy lies at that O site of the perfect film which is left over when all O are matched to those by the least movement, so it can move while trapped electrons stay on some of the same metals. An ionised one often settles at another site, and its main level then includes that move. Annealing, which wasn't done, would let an ionised one find lower sites and the glass close up further about it, and so raise its levels. Where no other start held two electrons, some moved metals or an O by 1 to 3 Å to make room for them, and how fast such a form arises is unknown. A hop moves an O or H by over 1.5 Å to another site, or changes what an H is bonded to. It keeps any trapped electrons at every minimum and saddle on its way, and in r²SCAN has a barrier back of at least 0.15 eV. Its barrier is r²SCAN's highest saddle over the start, with no zero-point energy or correction for images. Where it has several, those within 0.1 eV of that one were tested too, and some lower ones, as where its prefactor is large. Its rate adds the waiting time over any of them that lengthens the wait by a quarter or more in some method. An untested one may still be the slowest. A rate is along that one way, and counts no time in any minimum but the start. A hop's end may fall further. A single hop may be undone, so these aren't the activation energies of diffusion. Climbing-image nudged elastic bands (NEBs) ran towards the likeliest neighbouring minima. A saddle was sought at each hump, and any that converged was relaxed down both sides, until saddles, or NEBs with no hump, joined the two ends, or a few rounds had run. The lowest hops found are given, with each sort of end in turn. Rates are from harmonic transition-state theory with quantum modes and no thermal expansion, times Skodje and Truhlar's tunnelling factor for a parabolic barrier. A prefactor is one saddle's rate divided by exp(−barrier/kT), so it includes the zero-point energy, which the barrier leaves out. Every method's rate has r²SCAN's prefactor, in which any other mode within 15 cm⁻¹ of zero counts as 15. The modes are the whole cell's, at the lower cutoff. Structures and charges are r²SCAN's. A metal counts as bonded to O and to H within 2.65 and 2.45 Å for In, 2.75 and 2.45 Å for Hf and 2.5 and 2.25 Å for Zn. A bond to O is broken or made if it passes that by 0.15 Å on both sides. Coordinates are in Å from the O, the vacant site, the H or the middle of two H.", "film's_making": "The film is modelled by 6 cubic and periodic cells of 145 atoms, with no surface and no hydrogen of their own. They're fully oxidised (In at +3, Hf at +4, Zn at +2), so no cation dopes them, and they have no carriers. A learned potential cooled each from a melt, at 30 K/ps from 1,900 to 700 K, at no pressure. Its cations began mixed at random, and cells so small can't show whether they would separate. 1 more of this film's cells was dropped for beginning to crystallise. r²SCAN relaxed the cells to zero pressure, though a cube keeps a shear stress, mostly of 1 to 2 GPa, and aged them: it put a vacancy (neutral, and +2) or a proton at each O, or a hydride beside each metal atom, relaxed, undid that and relaxed again, and kept forms that were over 0.04 eV lower with no O–O or metal–metal bond. A wider search can still find lower ones. A sputtered or ALD film isn't made so, and its structure may differ.", "known_errors": "A random sample of defects was repeated, across some tens of amorphous oxides of In or Sn with various other cations. At the same structures, 55 r²SCAN barriers differed in VASP by 0.04 eV (root mean square; 5% of their mean). Against the RPA at the same structures, 227 barriers differed by 14% of their mean in r²SCAN, 8% in HSE06, 7% in DD-PBE0 and 18% in HISS (root mean squares). On average r²SCAN's were 7% lower, and HISS's 7% higher. The following tests are of the same methods in amorphous In–Ga–Zn oxides, and not in this film. At 34 sites r²SCAN's search was repeated with twice the effort and another seed. Of their 50 lowest barriers, 37 stayed within 0.05 eV. The rest moved by a median of 24%, and three several-fold, mostly as the defect began in another form. At the full cutoff and with opposite finite differences, 12 hops' r²SCAN prefactors moved by 0.08 of a decade (root mean square; 20%), but the harmonic approximation itself wasn't tested. Converged again in cells eight times as large, in r²SCAN at the lower cutoff, 61 barriers moved by 0.10 eV (root mean square; 12% of their mean), and most where the defect rearranges the film widely. Nine more had saddles whose filled level lay over r²SCAN's conduction edge or within 0.3 eV of it, and at least four of those ionised. Even with their electrons kept at the defect, the nine fell by 25% on average (17% in HSE06 at those structures), and two by over 75%. ", "lab_check": "Nothing that this method gives for defects in this film has been checked against measurements. Against six measured amorphous oxides with Sn or Mg, HSE06's gaps were on average 31% too narrow, and HISS's and DD-PBE0's 12 and 15% off (root mean squares). What follows is of the same method in oxides of In, Ga and Zn alone. We found no measured barrier or rate that is known to be this defect's, so these values are unchecked. Models of films' anneals and transistors' drift that were built on like calculations have missed their tests against measurements.", "cell": {"atoms": "In30 Hf10 Zn20 O85", "side_Å": 12.29, "film's_density_g/cm³": 7.16}, "site": "cell 3, site 85 (In2Zn2), an O that was chosen at random, apart from its cell's others, but its defect then led to a lower form of the cell, in which it needn't be a typical one", "charges": [{"charge": "+2", "start": {"vacant_O_site_in_the_perfect_film,_which_isn't_the_chosen_one": {"its_metals_(and_how_many_O_each_has)": "In at 2.07 Å (5 O), In at 2.14 Å (5 O), In at 2.30 Å (6 O)", "Bader_charge_e": -1.26, "electron's_potential_energy_over_the_mean_at_O_eV": 0.29}}, "search": "26 relaxations at neighbouring places, 51 NEBs and 54 saddles", "hops": [{"hop": "the vacancy moves", "saddles_on_the_way": 1, "film's_change": {"furthest_move": "O by 2.02 Å", "move_over_0.5_Å": "3 O", "bonds_broken": "2 In–O and 3 Zn–O", "bonds_made": "3 In–O and 1 Zn–O"}, "saddle": {"its_unstable_mode_moves_most": "O", "moving_O's_metals": "In at 2.02 Å (5 O), In at 2.14 Å (5 O), In at 2.20 Å (6 O)", "atoms_within_3.5_Å_of_the_moving_O_xyz": "O 0.00 0.00 0.00; In -1.67 -1.15 0.08; In 2.05 0.54 0.28; In -0.74 1.84 -0.95; O 1.37 2.18 -0.74; O -2.39 0.36 -1.25; O 2.20 -1.60 0.32; O -2.10 2.02 0.80; In 1.50 -2.24 -1.52; O -0.87 -2.48 1.67; Zn 0.81 -0.31 3.07; O 2.13 0.90 2.38; O 2.05 -0.45 -2.73", "imaginary_wavenumber_cm⁻¹": 91}, "end": {"metals_about_the_emptied_site": "In3Zn"}, "end_over_the_start_eV": {"r²SCAN": 0.44, "HSE06": 0.53, "DD-PBE0": 0.53, "HISS": 0.56, "HSE06, relaxed": 0.54}, "barrier_eV": {"r²SCAN": 0.67, "HSE06": 0.7, "DD-PBE0": 0.7, "HISS": 0.71, "HSE06, relaxed": 0.71}, "barrier's_range_across_methods": {"eV": 0.04, "percent_of_their_mean": 6}, "zero-point_change_eV": 0.0, "rates": {"100 °C": {"prefactor_THz": 9.4, "log10_of_the_rate_per_second": {"r²SCAN": 4.0, "HSE06": 3.5, "DD-PBE0": 3.5, "HISS": 3.4, "HSE06, relaxed": 3.4}, "range_in_decades": 0.6}, "250 °C": {"prefactor_THz": 10.0, "log10_of_the_rate_per_second": {"r²SCAN": 6.6, "HSE06": 6.2, "DD-PBE0": 6.2, "HISS": 6.2, "HSE06, relaxed": 6.2}, "range_in_decades": 0.4}, "400 °C": {"prefactor_THz": 10.0, "log10_of_the_rate_per_second": {"r²SCAN": 8.0, "HSE06": 7.8, "DD-PBE0": 7.7, "HISS": 7.7, "HSE06, relaxed": 7.7}, "range_in_decades": 0.3}}}, {"hop": "the vacancy moves", "saddles_on_the_way": 3, "at_the_highest": "a rearrangement on the way", "film's_change": {"furthest_move": "O by 1.51 Å", "move_over_0.5_Å": "8 O, 2 In and 1 Zn", "bonds_broken": "4 In–O and 2 Zn–O", "bonds_made": "4 In–O, 1 Hf–O and 3 Zn–O"}, "saddle": {"its_unstable_mode_moves_most": "O", "moving_O's_metals": "In at 2.11 Å (5 O), In at 2.12 Å (6 O), Hf at 2.12 Å (6 O)", "atoms_within_3.5_Å_of_the_moving_O_xyz": "O 0.00 0.00 0.00; In -0.63 1.63 -1.19; In 0.98 -0.69 1.75; Hf -1.79 -1.14 0.07; Zn 2.25 0.06 -1.11; O -2.01 0.03 -1.66; O -0.59 -2.30 1.23; O 2.50 -1.32 0.43; O 1.37 1.66 -1.97; O 1.82 1.42 1.82; O -2.49 -0.03 1.64; In -0.22 2.21 2.11; O -0.32 3.06 0.26; O -0.18 0.31 3.24", "imaginary_wavenumber_cm⁻¹": 32}, "end": {"metals_about_the_emptied_site": "In2Zn2"}, "end_over_the_start_eV": {"r²SCAN": 0.59, "HSE06": 0.64, "DD-PBE0": 0.63, "HISS": 0.77, "HSE06, relaxed": 0.64}, "barrier_eV": {"r²SCAN": 0.78, "HSE06": 0.81, "DD-PBE0": 0.81, "HISS": 0.92}, "barrier's_range_across_methods": {"eV": 0.14, "percent_of_their_mean": 17}, "zero-point_change_eV": -0.07, "other_saddles_that_slow_it": [{"over_r²SCAN's_highest_eV": {"r²SCAN": -0.04, "HSE06": -0.04, "DD-PBE0": -0.04, "HISS": -0.1}, "imaginary_wavenumber_cm⁻¹": 69, "zero-point_change_eV": -0.04, "prefactor_THz": {"100 °C": 30.0, "250 °C": 28.0, "400 °C": 28.0}}], "rates": {"100 °C": {"prefactor_THz": 200.0, "log10_of_the_rate_per_second": {"r²SCAN": 3.3, "HSE06": 2.9, "DD-PBE0": 2.9, "HISS": 1.8}, "range_in_decades": 1.5}, "250 °C": {"prefactor_THz": 170.0, "log10_of_the_rate_per_second": {"r²SCAN": 6.2, "HSE06": 5.9, "DD-PBE0": 5.9, "HISS": 5.2}, "range_in_decades": 1.0}, "400 °C": {"prefactor_THz": 150.0, "log10_of_the_rate_per_second": {"r²SCAN": 7.8, "HSE06": 7.6, "DD-PBE0": 7.6, "HISS": 7.0}, "range_in_decades": 0.8}}, "notes": ["At the saddle, relaxing in HSE06 led to another structure, with a move of 0.8 Å, so that has no value.", "Its rates count the other saddle given too, while the barrier and the prefactor beside them are those of r²SCAN's highest alone. A height over it is from single points at both saddles, as the search left them, with spin tested only at a narrow gap."]}, {"hop": "the vacancy moves", "saddles_on_the_way": 3, "film's_change": {"furthest_move": "O by 1.61 Å", "move_over_0.5_Å": "4 O and 1 Zn", "bonds_broken": "3 In–O and 2 Zn–O", "bonds_made": "3 In–O, 1 Hf–O and 2 Zn–O"}, "saddle": {"its_unstable_mode_moves_most": "O", "moving_O's_metals": "In at 2.13 Å (6 O), In at 2.17 Å (6 O)", "atoms_within_3.5_Å_of_the_moving_O_xyz": "O 0.00 0.00 0.00; In -1.36 1.62 -0.28; In 1.61 0.28 -1.43; Zn -0.51 -2.59 0.34; In 2.37 -0.96 1.45; In -0.26 0.56 2.92; In -1.35 -1.04 -2.53; O -1.35 2.05 1.82; O 0.69 -2.30 1.90; O -1.50 1.12 -2.43; O 0.69 -0.98 -2.84; O 2.89 -1.08 -0.50; O 1.93 0.43 2.84; O 0.05 3.45 -0.23; O -1.94 -0.74 2.78", "imaginary_wavenumber_cm⁻¹": 79}, "end": {"metals_about_the_emptied_site": "In3Zn"}, "end_over_the_start_eV": {"r²SCAN": 0.24, "HSE06": 0.27, "DD-PBE0": 0.26, "HISS": 0.29}, "barrier_eV": {"r²SCAN": 0.9, "HSE06": 0.91, "DD-PBE0": 0.9, "HISS": 0.95, "HSE06, relaxed": 0.92}, "barrier's_range_across_methods": {"eV": 0.05, "percent_of_their_mean": 6}, "zero-point_change_eV": -0.04, "other_saddles_that_slow_it": [{"over_r²SCAN's_highest_eV": {"r²SCAN": -0.16, "HSE06": -0.14, "DD-PBE0": -0.14, "HISS": -0.13}, "imaginary_wavenumber_cm⁻¹": 69, "zero-point_change_eV": -0.04, "prefactor_THz": {"100 °C": 30.0, "250 °C": 28.0, "400 °C": 28.0}}], "rates": {"100 °C": {"prefactor_THz": 220.0, "log10_of_the_rate_per_second": {"r²SCAN": 2.2, "HSE06": 2.0, "DD-PBE0": 2.1, "HISS": 1.5, "HSE06, relaxed": 1.9}, "range_in_decades": 0.7}, "250 °C": {"prefactor_THz": 210.0, "log10_of_the_rate_per_second": {"r²SCAN": 5.6, "HSE06": 5.5, "DD-PBE0": 5.5, "HISS": 5.0, "HSE06, relaxed": 5.4}, "range_in_decades": 0.5}, "400 °C": {"prefactor_THz": 210.0, "log10_of_the_rate_per_second": {"r²SCAN": 7.4, "HSE06": 7.3, "DD-PBE0": 7.3, "HISS": 7.0, "HSE06, relaxed": 7.2}, "range_in_decades": 0.5}}, "notes": ["At the end, relaxing in HSE06 led to another structure, with a move of 0.7 Å, so that has no value.", "Its rates count the other saddle given too, while the barrier and the prefactor beside them are those of r²SCAN's highest alone. A height over it is from single points at both saddles, as the search left them, with spin tested only at a narrow gap. Relaxed HSE06 takes HSE06's."]}]}, {"charge": "0", "start": {"vacant_O_site_in_the_perfect_film": {"its_metals_(and_how_many_O_each_has)": "Zn at 1.86 Å (4 O), In at 2.12 Å (5 O), In at 2.20 Å (6 O), Zn at 2.28 Å (5 O)", "Bader_charge_e": -1.27, "electron's_potential_energy_over_the_mean_at_O_eV": -0.01}, "trapped_electrons": {"of_the_highest_filled_level": "Zn with 3 O has 22% (and gains 0.47 e), In with 3 O has 20% (and gains 0.68 e)", "closest_of_those_metals": "Zn–In at 2.64 Å, against 3.56 in the perfect film"}}, "search": "13 relaxations at neighbouring places, 17 NEBs and 19 saddles", "ionising": "It can give electrons to the conduction band. In r²SCAN the lowest such way found has its top 0.93 eV over the start. That is only an upper bound, and has no rate, since the band lies well over its true edge at this k-point.", "hops": [{"hop": "the vacancy moves", "saddles_on_the_way": 5, "at_the_highest": "a rearrangement on the way", "film's_change": {"furthest_move": "O by 3.28 Å", "move_over_0.5_Å": "10 O, 2 In and 3 Zn", "bonds_broken": "6 In–O, 1 Hf–O and 4 Zn–O", "bonds_made": "3 In–O and 5 Zn–O"}, "saddle": {"its_unstable_mode_moves_most": "In", "moving_O's_metals": "In at 2.11 Å (4 O), In at 2.15 Å (5 O), In at 2.33 Å (6 O), In at 2.36 Å (4 O)", "atoms_within_3.5_Å_of_the_moving_O_xyz": "O 0.00 0.00 0.00; In 2.08 -0.32 0.03; In -0.62 -0.63 -1.96; In -0.44 2.27 -0.25; In -0.42 -1.94 1.28; O -1.57 1.20 -1.90; O -0.68 -0.43 2.72; Zn -1.61 1.07 2.13; O 2.25 0.04 -1.99; O 0.77 -2.28 -1.91; O 1.90 2.48 -0.05; O -0.19 2.57 1.92; O -3.10 -0.54 0.93; O -2.46 2.09 0.62; O 2.75 0.43 1.86", "imaginary_wavenumber_cm⁻¹": 64}, "end": {"trapped_electrons": {"of_the_highest_filled_level": "In with 4 O has 18% (and gains 0.60 e), In with 4 O has 15% (and gains 0.43 e)", "closest_of_those_metals": "In–In at 2.86 Å, against 3.45 in the perfect film"}, "metals_about_the_emptied_site": "InHfZn"}, "end_over_the_start_eV": {"r²SCAN": -0.38, "HSE06": -0.33, "DD-PBE0": -0.32, "HISS": -0.27, "HSE06, relaxed": -0.32}, "barrier_eV": {"r²SCAN": 0.76, "HSE06": 0.83, "DD-PBE0": 0.83, "HISS": 0.94, "HSE06, relaxed": 0.85}, "barrier's_range_across_methods": {"eV": 0.18, "percent_of_their_mean": 21}, "zero-point_change_eV": -0.02, "other_saddles_that_slow_it": [{"over_r²SCAN's_highest_eV": {"r²SCAN": 0.0, "HSE06": -0.01, "DD-PBE0": -0.01, "HISS": -0.04}, "imaginary_wavenumber_cm⁻¹": 61, "zero-point_change_eV": -0.01, "prefactor_THz": {"100 °C": 13.0, "250 °C": 13.0, "400 °C": 14.0}}, {"over_r²SCAN's_highest_eV": {"r²SCAN": -0.01, "HSE06": 0.15, "DD-PBE0": 0.22, "HISS": 0.52}, "imaginary_wavenumber_cm⁻¹": 137, "zero-point_change_eV": -0.1, "prefactor_THz": {"100 °C": 2900.0, "250 °C": 2000.0, "400 °C": 1800.0}}, {"over_r²SCAN's_highest_eV": {"r²SCAN": -0.1, "HSE06": -0.14, "DD-PBE0": -0.14, "HISS": -0.23}, "imaginary_wavenumber_cm⁻¹": 64, "zero-point_change_eV": 0.02, "prefactor_THz": {"100 °C": 3.5, "250 °C": 4.0, "400 °C": 4.3}}], "rates": {"100 °C": {"prefactor_THz": 13.0, "log10_of_the_rate_per_second": {"DD-PBE0": 1.1}}, "250 °C": {"prefactor_THz": 13.0, "log10_of_the_rate_per_second": {"DD-PBE0": 4.7}}, "400 °C": {"prefactor_THz": 13.0, "log10_of_the_rate_per_second": {"DD-PBE0": 6.5}}}, "notes": ["Its rates count the other saddles given too, while the barrier and the prefactor beside them are those of r²SCAN's highest alone. A height over it is from single points at both saddles, as the search left them, with spin tested only at a narrow gap.", "It has no rate in r²SCAN, HSE06, HISS and relaxed HSE06, where at another of its saddles the highest filled level lies over the conduction edge or within 0.3 eV of it."]}], "notes": ["The search went on past any minimum in which its electrons stayed on the same two metals, or in the same lone pair of a Sn, Sb or Ge, and counted that as its own site."]}], "note_on_the_runs": "A run of rough relaxations has up to four, with the time of all and the steps of the longest.", "run_times": ["rough r²SCAN relaxations of a search, in our DFT code, 20 runs (144 atoms): 63 to 1,453 s each on 4 vCPUs (AMD EPYC, Intel Xeon).", "rough r²SCAN bands, with their saddles and descents, in our DFT code, 128 runs (144 atoms): 190 to 6,838 s each on 4 vCPUs (AMD EPYC, Intel Xeon).", "r²SCAN saddle search and single point, in our DFT code, 6 runs (144 atoms): 392 to 768 s each on 8 vCPUs (AMD EPYC, Intel Xeon).", "single points in HSE06, DD-PBE0, HISS, with the search for lower states, in our DFT code, 8 runs (144 atoms): 42 to 64 s each on one H100.", "HSE06 saddle search and single point, in our DFT code, 4 runs (144 atoms): 25 to 60 s each on one H100.", "r²SCAN relaxation and single point, in our DFT code, 4 runs (144 atoms): 477 to 669 s each on 8 vCPUs (Intel Xeon).", "HSE06 relaxation and single point, in our DFT code, 4 runs (144 atoms): 23 to 34 s each on one H100.", "the whole cell's rough r²SCAN force constants, by finite differences, in our DFT code, 10 runs (144 atoms): 135 to 170 s each on one H100.", "single points in r²SCAN, HSE06, DD-PBE0, HISS, with the search for lower states, in our DFT code, 8 runs (144 atoms): 46 to 252 s each on one H100."]}